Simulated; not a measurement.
{"property": "segregation of a dopant, solute or vacancy to a planar fault", "host": "AlN", "host_structure": "wurtzite", "fault": "inversion domain boundary of the type IDB* on (1 0 -1 0)", "guest": "Be on a site of Al, at a charge of −1", "series": ["Guests on sites of Al at the inversion domain boundary of the type IDB* on (1 0 -1 0) in wurtzite AlN"], "definition": "A segregation energy is that of the cell with the guest at a site, less that with it at the reference, 9.0 Å from the fault's middle. A negative one means that the fault binds the guest. The two elements change places across the boundary, and one side is shifted by c/2, so that as built no like atoms bond. The cell has a uniform background of opposite charge, and no free carriers. The record is for this charge alone, which needn't be the stable one.", "method": "r²SCAN, with plane waves and PAW, in a fixed periodic cell of 336 sites, in which the faults lie 19 Å apart and the guest 9.3 Å from its images. The learned potential PET-MAD, which knows no charge, relaxed 24 starts, with the guest or its neighbours pushed off each site. r²SCAN relaxed every atom, from each ideal site, shaken and without symmetry. The plane waves faded out smoothly about a cutoff of 510 eV, with Gaussian smearing of 0.01 eV, and energies are taken to zero width. The k-mesh was 2×2×1, shifted off Γ. The DFT code's search for lower electronic states ran on each final structure, and included magnetic ones. HSE06 and PBEsol repeated the main sites as single points on r²SCAN's structures, at 480 and 480 eV. The structures were scaled by 1.002 for PBEsol, which brings the pure host to that functional's own volume. There is no spin–orbit coupling, and no vibration or temperature. Neighbours are listed out to 2.30 Å, or to 1.22 times the nearest one's distance if that is more.", "known_errors": "No segregation energy has been checked against a measurement. Wider or longer cells moved ten guests' energies by 0.003 eV (3%) on average, and at most by 0.019. A search with about three times the starts, and harder shakes, changed one of 32 cases drawn at random by over 0.01 eV: an interstitial H, by 0.08. None of those guests had a lone pair.", "segregation_energy_on_the_site_nearest_the_fault's_middle_eV": {"r2SCAN": -0.158, "HSE06": -0.156, "PBEsol": -0.143}, "agreement": "The methods agree on the sign. They span 0.015, or 10% of their mean size.", "sites": [{"height_ang": -0.94, "segregation_energy_eV": {"r2SCAN": -0.158, "HSE06": -0.156, "PBEsol": -0.143}, "r2SCAN": {"without_the_guest": {"neighbours_ang": "2 N at 1.874, 1 N at 1.883, 1 N at 1.921", "bader_charge_e": 2.5}, "neighbours_ang": "2 N at 1.816, 1 N at 1.841, 1 N at 1.846", "move_off_the_site_ang": 0.05, "bader_charge_e": 1.73, "gap_on_a_mesh_that_misses_the_band_edges_eV": 4.56}}, {"height_ang": -1.8, "segregation_energy_eV": {"r2SCAN": 0.041, "HSE06": 0.039, "PBEsol": 0.033}, "r2SCAN": {"without_the_guest": {"neighbours_ang": "2 N at 1.871, 1 N at 1.890, 1 N at 1.896", "bader_charge_e": 2.51}, "neighbours_ang": "1 N at 1.803, 2 N at 1.815, 1 N at 1.863", "move_off_the_site_ang": 0.03, "bader_charge_e": 1.74, "gap_on_a_mesh_that_misses_the_band_edges_eV": 4.58}}, {"height_ang": -3.61, "segregation_energy_eV": {"r2SCAN": -0.025}, "r2SCAN": {"without_the_guest": {"neighbours_ang": "2 N at 1.887, 2 N at 1.895", "bader_charge_e": 2.5}, "neighbours_ang": "1 N at 1.820, 2 N at 1.837, 1 N at 1.854", "move_off_the_site_ang": 0.03, "bader_charge_e": 1.73, "gap_on_a_mesh_that_misses_the_band_edges_eV": 4.69}}, {"height_ang": -4.5, "segregation_energy_eV": {"r2SCAN": 0.016}, "r2SCAN": {"without_the_guest": {"neighbours_ang": "3 N at 1.888, 1 N at 1.901", "bader_charge_e": 2.5}, "neighbours_ang": "1 N at 1.827, 2 N at 1.838, 1 N at 1.845", "move_off_the_site_ang": 0.02, "bader_charge_e": 1.74, "gap_on_a_mesh_that_misses_the_band_edges_eV": 4.71}}, {"height_ang": -7.19, "segregation_energy_eV": {"r2SCAN": 0.003}, "r2SCAN": {"without_the_guest": {"neighbours_ang": "3 N at 1.888, 1 N at 1.900", "bader_charge_e": 2.5}, "neighbours_ang": "1 N at 1.824, 3 N at 1.841", "move_off_the_site_ang": 0.02, "bader_charge_e": 1.74, "gap_on_a_mesh_that_misses_the_band_edges_eV": 4.73}}, {"height_ang": 8.98, "role": "the reference", "stands_at_eV": 0.0, "r2SCAN": {"without_the_guest": {"neighbours_ang": "3 N at 1.888, 1 N at 1.900", "bader_charge_e": 2.5}, "neighbours_ang": "1 N at 1.824, 3 N at 1.841", "move_off_the_site_ang": 0.02, "bader_charge_e": 1.74, "gap_on_a_mesh_that_misses_the_band_edges_eV": 4.74}}], "clean_fault_r2SCAN": {"energy_mJ_per_m2": 245, "expansion_along_the_normal_ang": 0.029, "volume_for_each_site_ang3": 10.42}, "perfect_crystal_r2SCAN": {"space_group": "P6_3mc (186)", "unstrained_cell_to_which_the_indices_refer": {"a_ang": 3.107, "b_ang": 3.107, "c_ang": 4.979, "alpha": 90.0, "beta": 90.0, "gamma": 120.0}, "bulk_modulus_at_fixed_shape_and_sites_GPa": 211, "unstrained_gap_eV": 4.91}, "structures_r2SCAN": {"about": "The atoms are those nearest the guest, in Å from it, with z along the fault's normal.", "cell_ang": [[9.321, 0.0, 0.0], [0.0, 9.958, 0.0], [0.0, 0.0, 37.73]], "at_a_height_of_-0.94_ang": ["Be 0.000 0.000 0.000", "N -1.501 0.605 -0.824", "N 1.501 0.605 -0.824", "N 0.000 0.178 1.832", "N 0.000 -1.846 -0.001", "Al 0.000 -1.701 1.838", "Al -1.536 -2.421 -0.836", "Al 1.537 -2.421 -0.836", "Al -1.533 0.037 -2.602", "Al 1.533 0.037 -2.602", "Al -1.527 2.477 -0.822", "Al 1.527 2.477 -0.822", "Al 3.071 0.055 0.007", "Al -3.071 0.055 0.007", "N 0.000 3.148 0.009", "Al -1.530 0.734 2.707", "Al 1.530 0.734 2.707"], "at_the_reference": ["Be 0.000 0.000 0.000", "N 0.000 1.824 0.000", "N 0.000 -0.596 -1.742", "N 1.511 -0.596 0.866", "N -1.511 -0.596 0.866", "Al 0.000 2.422 -1.761", "Al 1.530 2.421 0.877", "Al -1.530 2.421 0.877", "Al 0.000 -2.474 -1.761", "Al 1.531 -2.474 0.877", "Al -1.531 -2.474 0.877", "Al 1.530 -0.029 -2.642", "Al -1.530 -0.029 -2.642", "Al 1.535 -0.031 2.641", "Al -1.535 -0.031 2.641", "Al 3.072 -0.033 0.003", "Al -3.072 -0.033 0.003", "N 0.000 -3.135 0.000"]}, "run_times": ["r²SCAN relaxation of the perfect crystal, in the DFT code (4 atoms): 10 s on 8 vCPUs (AMD EPYC).", "a search of a boundary's structures on the learned potential PET-MAD (56 atoms): 50 s on 16 vCPUs (AMD EPYC).", "r²SCAN relaxation of a fault, with single points of it and of the perfect crystal, in the DFT code (56 atoms): 285 s on 16 vCPUs (AMD EPYC).", "a search of a guest's sites and forms on the learned potential PET-MAD (336 atoms): 109 s on 16 vCPUs (Intel Xeon).", "r²SCAN runs of the wide cell without a guest, in the DFT code, 2 runs (336 atoms): 38 to 100 s each on 16 vCPUs (AMD EPYC, Intel Xeon).", "r²SCAN relaxation and single point of a guest at one site, in the DFT code, 6 runs (336 atoms): 335 to 892 s each on 16 vCPUs (AMD EPYC, Intel Xeon).", "HSE06 single points on r²SCAN's structures, in the DFT code (336 atoms): 3,213 s on 32 vCPUs (AMD EPYC 9755).", "PBEsol search for the perfect crystal's volume, in the DFT code (4 atoms): 4 s on 8 vCPUs (AMD EPYC).", "PBEsol single points on r²SCAN's structures, in the DFT code, 3 runs (336 atoms): 208 to 328 s each on 16 vCPUs (Intel Xeon, Intel Xeon Platinum 8488C)."]}